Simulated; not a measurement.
{"material": "Pnma Sb₂Se₃(100) on P-4m2 AlInP₂(100) [zincblende (110)]", "family": "junctions of semiconductors and insulators", "design": {"substrate": "AlInP2", "film": "Sb2Se3", "fit": 1}, "method": "One abrupt interface between two stoichiometric slabs in vacuum, at 0 K, with the film strained to the substrate. Indices are on the axes of each space group's standard setting. Each crystal was relaxed beforehand in r²SCAN+rVV10 in VASP. The learned potential PET-MAD ranked its faces and endings, and with D3 chose the arrangement, and but for magnetic metals and some other magnets set the film's thinning and inner displacements and each slab's far face, which DFT holds as they are. r²SCAN+rVV10 in our DFT code (PAW, 480 eV, dipole correction) relaxed up to 6 Å on each side of the interface, and the same atoms of each slab alone, for up to three pairs of endings. The values are those of the pair with the highest work of separation less the cost of its two cuts, which is the potential's less what the bare slabs gain in DFT. Band edges are those of the unstrained bulk crystals in HSE06, plus any spin–orbit shift from r²SCAN in VASP, lined up by the atoms' potentials in each slab's middle, and followed to the interface along any field there.", "check_against_measurements": {"summary": "The valence offsets were compared with published measurements on 103 pairs, whatever face was measured, and the conduction offsets on 40, many of them derived from measured gaps. They were 0.91 and 0.93 eV off (root mean square). Half of the valence offsets were within 0.38 eV, but 19 missed by over 1 eV, and the worst by 3.9 eV. Sorted afterwards, those with a face that is said to be made neutral by a partly filled plane, or with a warning of a field, did no better than predicting no change, and those with a gap of over 6 eV were about 1.2 eV off. The work and the dipole are unchecked. About a fifth of the library was added after this comparison: most of its magnets, ordered alloys and semimetals, every crystal of over 24 atoms, and those with Pr, Nd or a noble gas.", "properties": {"valence offset": {"bar": "missed, with a mean error in a change of 0.92 eV, against a bar of 0.35 and 1.76 for predicting no change", "least_change_taken_as_resolved": "0.95 eV"}, "conduction offset": {"bar": "missed, with a mean error in a change of 0.70 eV, against a bar of 0.35 and 1.42 for predicting no change", "least_change_taken_as_resolved": "0.95 eV"}}}, "warnings": ["Under this face, AlInP₂'s ordered cell has planes with unlike shares of In and Al, where a random alloy's are alike. So its bare levels and the values belong to this ordering and ending, and needn't be the alloy's.", "AlInP₂ is a small ordered cell, which stands for a crystal whose mixed atoms are usually disordered. Its gap and band edges may differ from a random one's by a few tenths of an eV.", "Nothing tests how far the two crystals would react in time, or whether this interface could be grown. Other faces, endings or oxygen contents can give very different values."], "substrate": {"formula": "AlInP2", "space_group": "P-4m2", "lattice_lengths_A": [4.0, 4.0, 5.688], "face": "(100)", "cells_in_the_ending": 1, "outer_planes_before_relaxing": "AlP, InP at 2.0 Å", "on_the_relaxed_bare_face": "each element's outermost atom lies at a depth of 0.0 Å for P, 0.7 Å for Al and 2.1 Å for In", "hse06_gap_eV": 2.19, "r2scan_rvv10_gap_without_spin_orbit_coupling_eV": 1.84, "spin_orbit_coupling_included": true, "bare_ionisation_energy_eV": 5.96, "bare_electron_affinity_eV": 3.77}, "film": {"formula": "Sb2Se3", "space_group": "Pnma", "lattice_lengths_A": [11.993, 3.991, 11.636], "face": "(100)", "cells_in_the_ending": 1, "outer_planes_before_relaxing": "Se, SbSe at 0.9 Å, SbSe at 2.0 Å, SbSe at 3.0 Å", "on_the_relaxed_bare_face": "each element's outermost atom lies at a depth of 0.0 Å for Se and 0.9 Å for Sb", "note": "The lattice lengths are the unstrained crystal's, and the bare levels the strained film's.", "hse06_gap_eV": 1.34, "r2scan_rvv10_gap_without_spin_orbit_coupling_eV": 1.12, "spin_orbit_coupling_included": true, "bare_ionisation_energy_eV": 5.45, "bare_electron_affinity_eV": 4.11}, "fit": "1 cell of Sb₂Se₃(100) on 2 of AlInP₂(100), with [010] along [010], in 45.5 Å² and 80 atoms; the film is strained by +0.2% and −2.2% in the plane and +1.5% along its normal", "values": {"valence_offset_eV": -0.23, "conduction_offset_eV": -1.08, "work_of_separation_J_per_m2": 0.46, "shortest_distance_across_A": 2.52, "interface_dipole_eV": -0.74, "alignment": "staggered (type II), with the lower conduction edge in Sb₂Se₃ and the higher valence edge in AlInP₂"}, "standard_errors": {}, "definitions": {"valence_offset_eV": "The film's valence edge less the substrate's.", "conduction_offset_eV": "The film's conduction edge less the substrate's.", "work_of_separation_J_per_m2": "The energy to part the interface into two relaxed slabs, with the film still strained.", "shortest_distance_across_A": "The shortest distance between an atom of the substrate and one of the film.", "interface_dipole_eV": "How far joining raises the film's levels against the substrate's, from where a common vacuum level puts them."}, "search": ["the learned potential PET-MAD, with D3's dispersion, relaxed 32 placings of 2 pairs of endings, and has a work of separation of 0.48 J/m² for this one", "AlInP₂ ends, before relaxing and in one cell of its face, in AlP, InP at 2.0 Å", "Sb₂Se₃ ends, before relaxing and in one cell of its face, in Se, SbSe at 0.9 Å, SbSe at 2.0 Å, SbSe at 3.0 Å", "AlInP₂'s indices are on its ordered cell's axes, and its (100) is the (110) face of its parent zincblende"], "other_endings": ["in the same DFT with AlInP₂ ending in InP, AlP at 2.0 Å, which ranks 0.10 J/m² behind: valence offset −0.31 eV, conduction offset −1.16 eV, dipole −0.64 eV and work of separation 0.37 J/m², with a bare ionisation energy of 5.78 eV for AlInP₂ and Se–In nearest across (its joined cell's furthest atom, of Sb, moved 0.60 Å)"], "bonding": "shortest distance across 2.52 Å (Se–Al, the film's atom first); contacts within 1.17 times their covalent radii and 0.7 Å of both atoms' shortest: Se–Al 2.2 per nm² at 2.52 Å", "structure": {"cell_A": [[4.0, 0.0, 0.0], [0.0, 11.376, 0.0], [0.0, 0.0, 57.6]], "symbols": "In P Al P In P Al P In P Al P In P Al P In P Al P In P Al P In P Al P In P Al P In P Al P In P Al P Se Sb Se Se Sb Sb Se Se Sb Se Se Sb Se Se Sb Sb Se Se Sb Se Se Sb Se Se Sb Sb Se Se Sb Se Se Sb Se Se Sb Sb Se Se Sb Se", "substrate_atoms": 40, "positions_from_the_learned_potential_A": [[3.99, 10.95, 7.33], [1.99, 3.94, 6.74], [2.0, 2.82, 8.83], [4.0, 1.53, 8.88], [0.0, 11.36, 10.92], [2.0, 4.11, 10.88], [2.0, 2.84, 12.89], [0.0, 1.55, 12.89], [0.0, 0.0, 14.89], [2.0, 4.14, 14.89], [2.0, 2.84, 16.89], [0.0, 1.55, 16.89], [0.0, 0.0, 18.89], [2.0, 4.14, 18.89], [2.0, 2.83, 20.89], [4.0, 1.53, 20.92], [4.0, 0.02, 23.0], [2.0, 4.15, 22.86], [1.99, 2.76, 24.78], [4.0, 1.51, 25.03], [3.99, 5.27, 7.33], [1.99, 9.63, 6.74], [2.0, 8.51, 8.83], [4.0, 7.22, 8.88], [0.0, 5.67, 10.92], [2.0, 9.79, 10.88], [2.0, 8.53, 12.89], [0.0, 7.24, 12.89], [0.0, 5.69, 14.89], [2.0, 9.83, 14.89], [2.0, 8.53, 16.89], [0.0, 7.24, 16.89], [0.0, 5.69, 18.89], [2.0, 9.83, 18.89], [2.0, 8.51, 20.85], [4.0, 7.22, 20.9], [4.0, 5.68, 22.96], [2.0, 9.85, 22.81], [2.0, 8.15, 24.4], [4.0, 7.14, 25.06], [0.03, 9.99, 50.86], [2.03, 8.32, 49.96], [2.03, 1.64, 49.99], [0.03, 6.26, 48.78], [0.03, 0.4, 48.73], [2.02, 4.12, 47.82], [2.03, 9.31, 47.59], [0.02, 2.67, 46.69], [0.02, 7.41, 46.46], [2.02, 5.61, 45.63], [0.02, 11.3, 44.64], [2.02, 1.69, 43.85], [2.02, 8.4, 43.65], [0.03, 3.62, 42.71], [0.02, 9.74, 42.45], [2.02, 5.87, 41.73], [2.02, 0.62, 41.47], [0.03, 7.22, 40.53], [0.03, 2.54, 40.34], [2.03, 4.31, 39.53], [0.03, 10.0, 38.55], [2.03, 8.24, 37.76], [2.03, 1.51, 37.57], [0.03, 6.3, 36.62], [0.03, 0.19, 36.35], [2.03, 4.06, 35.65], [2.03, 9.3, 35.38], [0.03, 2.7, 34.45], [0.03, 7.38, 34.25], [2.02, 5.61, 33.45], [4.0, 0.09, 32.39], [1.98, 1.97, 31.46], [2.0, 8.56, 31.53], [4.0, 3.62, 30.28], [4.0, 10.02, 30.25], [1.99, 6.37, 29.98], [2.0, 0.56, 29.21], [3.99, 7.16, 28.43], [4.0, 2.44, 27.81], [2.0, 4.1, 26.88]], "relaxed_positions_A": [[3.99, 10.95, 7.33], [1.99, 3.94, 6.74], [2.0, 2.82, 8.83], [4.0, 1.53, 8.88], [0.0, 11.36, 10.92], [2.0, 4.11, 10.88], [2.0, 2.84, 12.89], [0.0, 1.55, 12.89], [0.0, 0.0, 14.89], [2.0, 4.14, 14.89], [2.0, 2.84, 16.89], [0.0, 1.55, 16.89], [0.0, 0.0, 18.89], [2.0, 4.14, 18.89], [2.0, 2.84, 20.89], [4.0, 1.53, 20.93], [4.0, 0.01, 23.01], [2.0, 4.16, 22.86], [2.0, 2.76, 24.76], [4.0, 1.51, 25.05], [3.99, 5.27, 7.33], [1.99, 9.63, 6.74], [2.0, 8.51, 8.83], [4.0, 7.22, 8.88], [0.0, 5.67, 10.92], [2.0, 9.79, 10.88], [2.0, 8.53, 12.89], [0.0, 7.24, 12.89], [0.0, 5.69, 14.89], [2.0, 9.83, 14.89], [2.0, 8.53, 16.89], [0.0, 7.24, 16.89], [0.0, 5.69, 18.89], [2.0, 9.83, 18.89], [2.0, 8.52, 20.86], [4.0, 7.22, 20.91], [4.0, 5.7, 22.97], [2.0, 9.85, 22.84], [2.0, 8.15, 24.43], [4.0, 7.13, 25.1], [0.01, 9.95, 50.86], [2.01, 8.28, 49.96], [2.01, 1.6, 49.99], [0.01, 6.23, 48.78], [0.01, 0.37, 48.73], [2.0, 4.08, 47.82], [2.02, 9.27, 47.59], [0.01, 2.63, 46.69], [0.0, 7.38, 46.46], [2.01, 5.57, 45.63], [0.01, 11.26, 44.64], [2.01, 1.65, 43.85], [2.01, 8.37, 43.65], [0.01, 3.59, 42.71], [0.01, 9.7, 42.45], [2.01, 5.83, 41.73], [2.01, 0.59, 41.47], [0.01, 7.18, 40.53], [0.01, 2.51, 40.34], [2.01, 4.27, 39.53], [0.01, 9.97, 38.55], [2.01, 8.2, 37.76], [2.01, 1.47, 37.57], [0.01, 6.27, 36.62], [0.01, 0.15, 36.35], [2.01, 4.02, 35.65], [2.01, 9.27, 35.38], [0.01, 2.67, 34.45], [0.01, 7.34, 34.25], [2.01, 5.57, 33.45], [4.0, 0.05, 32.41], [1.99, 1.95, 31.48], [2.0, 8.51, 31.56], [4.0, 3.6, 30.33], [4.0, 10.0, 30.27], [2.0, 6.36, 29.97], [2.0, 0.52, 29.24], [4.0, 7.15, 28.41], [4.0, 2.45, 27.83], [2.0, 4.1, 26.9]], "largest_force_eV_per_A": 0.052}, "run_times": ["structure search with the learned potential PET-MAD and D3 (80 atoms): 191 s on 16 vCPUs (AMD EPYC).", "r²SCAN+rVV10 potentials and edges of a bulk crystal in our DFT code, 2 runs (4 to 20 atoms): 5 to 27 s each on 16 vCPUs (AMD EPYC).", "HSE06 band edges of a bulk crystal in our DFT code, 2 runs (4 to 20 atoms): 7 to 43 s each on 16 vCPUs (AMD EPYC).", "r²SCAN+rVV10 relaxation of a slab in our DFT code, 5 runs (40 to 80 atoms): 24 to 188 s each on 16 vCPUs (AMD EPYC).", "r²SCAN+rVV10 single point of a slab in our DFT code, 5 runs (40 to 80 atoms): 15 to 87 s each on 16 vCPUs (AMD EPYC)."]}